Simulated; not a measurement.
{"series": "Selective deposition: Mo(CO)₆ [hexacarbonylmolybdenum] on a layer of Hacac [acetylacetone (enol)] on each surface", "what_changes": "the surface", "about": "These values are gathered from the members' own records, and the series may have further members that aren't given here. A pair of members is compared in the methods that have both. The methods disagree on it if two put it in opposite orders, each by more than any stated margin, and it's otherwise too close to tell if one is within that margin. Signs are counted likewise. A percentage is null where the mean size is within the margin. Agreement between methods doesn't show that they're right.", "quantities": [{"quantity": "the whole precursor's adsorption energy on the full layer, in eV", "methods_and_checks": ["Plane-wave PAW DFT on slabs in the DFT code. Learned potentials proposed the structures, r²SCAN+rVV10 converged them, and any other method is a single point on those. Energies have no zero-point terms. Each member has the fastest of its searched reactions, by transition-state theory at 250 °C and 10 Pa, so the sort can change along the series. A product can fall back until its by-product leaves, or until a further step uses it up, which is assumed to take a second. An H atom that splits off an arriving molecule on a metal is assumed not to return. The layer is one packing in a small periodic cell, on an ideal slab, and a missing molecule repeats in every cell. A real layer has a range of gaps, and boundaries and dirt, and can spread aside to make room. A co-reactant can also change it, as by hydrolysing a silane's remaining ligands. So these numbers don't say whether a real film grows. No barrier in a layer has been checked against a measurement. Forty cases on layers were searched again, from another seed and with twice the effort. In r²SCAN+rVV10, 76 bound states moved by 0.06 eV on average (5% of the binding), and three were lower by 0.2 to 0.9 eV. 126 reactions' tops moved by 0.15 eV (13% of their mean distance from the gas's level): 12 were lower by 0.2 to 1.3 eV, and 14 higher by 0.2 to 1.0. So the fastest rate at 250 °C moved over a hundredfold on 17 of 75 faces. Both searches share their potentials and their rules for sites, and can miss the same path. These are calculated steps on ideal slabs, and no forecast of whether or where a film grows, even where the methods agree. A rule that we built on such steps called 22 of 50 published cases of selective deposition rightly (44%), where always saying “no selectivity” gets 25."], "members": [{"member": "amorphous Al₂O₃ with 7.2 OH per nm²", "r²SCAN+rVV10": -0.49, "rev-vdW-DF2": -0.36, "optB88-vdW": -0.67, "HSE06-D3(BJ)": -0.5, "ωB97M-V": -0.53}, {"member": "amorphous Si₃N₄ with 4.3 NH₂ and 4.3 NH per nm²", "r²SCAN+rVV10": -0.51, "rev-vdW-DF2": -0.42, "optB88-vdW": -0.62, "HSE06-D3(BJ)": -0.5, "ωB97M-V": -0.54}, {"member": "bare TiN(100)", "r²SCAN+rVV10": -0.39, "rev-vdW-DF2": -0.32, "optB88-vdW": -0.5}]}, {"quantity": "the energy of the fastest reaction's top on the full layer, from the reactants, in eV", "methods_and_checks": ["Plane-wave PAW DFT on slabs in the DFT code. Learned potentials proposed the structures, r²SCAN+rVV10 converged them, and any other method is a single point on those. Energies have no zero-point terms. Each member has the fastest of its searched reactions, by transition-state theory at 250 °C and 10 Pa, so the sort can change along the series. A product can fall back until its by-product leaves, or until a further step uses it up, which is assumed to take a second. An H atom that splits off an arriving molecule on a metal is assumed not to return. The layer is one packing in a small periodic cell, on an ideal slab, and a missing molecule repeats in every cell. A real layer has a range of gaps, and boundaries and dirt, and can spread aside to make room. A co-reactant can also change it, as by hydrolysing a silane's remaining ligands. So these numbers don't say whether a real film grows. No barrier in a layer has been checked against a measurement. Forty cases on layers were searched again, from another seed and with twice the effort. In r²SCAN+rVV10, 76 bound states moved by 0.06 eV on average (5% of the binding), and three were lower by 0.2 to 0.9 eV. 126 reactions' tops moved by 0.15 eV (13% of their mean distance from the gas's level): 12 were lower by 0.2 to 1.3 eV, and 14 higher by 0.2 to 1.0. So the fastest rate at 250 °C moved over a hundredfold on 17 of 75 faces. Both searches share their potentials and their rules for sites, and can miss the same path. These are calculated steps on ideal slabs, and no forecast of whether or where a film grows, even where the methods agree. A rule that we built on such steps called 22 of 50 published cases of selective deposition rightly (44%), where always saying “no selectivity” gets 25."], "members": [{"member": "amorphous Al₂O₃ with 7.2 OH per nm²", "note": "[C₅H₇O₂]* + Mo(CO)₆ → [C₅H₇O₂]Mo(CO)₅* + CO, where the inhibitor's group is in square brackets.", "r²SCAN+rVV10": 0.78, "rev-vdW-DF2": 0.86, "optB88-vdW": 0.51, "HSE06-D3(BJ)": 0.79, "ωB97M-V": 0.71}, {"member": "amorphous Si₃N₄ with 4.3 NH₂ and 4.3 NH per nm²", "note": "[C₅H₇O₂]* + Mo(CO)₆ → [C₅H₇O₂]Mo(CO)₅* + CO, where the inhibitor's group is in square brackets.", "r²SCAN+rVV10": 0.65, "rev-vdW-DF2": 0.75, "optB88-vdW": 0.49, "HSE06-D3(BJ)": 0.68, "ωB97M-V": 0.66}, {"member": "bare TiN(100)", "note": "Mo(CO)₆ → Mo(CO)₅* + CO*.", "r²SCAN+rVV10": 1.22, "rev-vdW-DF2": 1.44, "optB88-vdW": 1.12}]}, {"quantity": "the whole precursor's adsorption energy on the layer with one molecule missing, in eV", "methods_and_checks": ["Plane-wave PAW DFT on slabs in the DFT code. Learned potentials proposed the structures, r²SCAN+rVV10 converged them, and any other method is a single point on those. Energies have no zero-point terms. Each member has the fastest of its searched reactions, by transition-state theory at 250 °C and 10 Pa, so the sort can change along the series. A product can fall back until its by-product leaves, or until a further step uses it up, which is assumed to take a second. An H atom that splits off an arriving molecule on a metal is assumed not to return. The layer is one packing in a small periodic cell, on an ideal slab, and a missing molecule repeats in every cell. A real layer has a range of gaps, and boundaries and dirt, and can spread aside to make room. A co-reactant can also change it, as by hydrolysing a silane's remaining ligands. So these numbers don't say whether a real film grows. No barrier in a layer has been checked against a measurement. Forty cases on layers were searched again, from another seed and with twice the effort. In r²SCAN+rVV10, 76 bound states moved by 0.06 eV on average (5% of the binding), and three were lower by 0.2 to 0.9 eV. 126 reactions' tops moved by 0.15 eV (13% of their mean distance from the gas's level): 12 were lower by 0.2 to 1.3 eV, and 14 higher by 0.2 to 1.0. So the fastest rate at 250 °C moved over a hundredfold on 17 of 75 faces. Both searches share their potentials and their rules for sites, and can miss the same path. These are calculated steps on ideal slabs, and no forecast of whether or where a film grows, even where the methods agree. A rule that we built on such steps called 22 of 50 published cases of selective deposition rightly (44%), where always saying “no selectivity” gets 25."], "members": [{"member": "amorphous Al₂O₃ with 7.2 OH per nm²", "r²SCAN+rVV10": -0.5, "rev-vdW-DF2": -0.38, "optB88-vdW": -0.65, "HSE06-D3(BJ)": -0.53, "ωB97M-V": -0.54}, {"member": "amorphous Si₃N₄ with 4.3 NH₂ and 4.3 NH per nm²", "r²SCAN+rVV10": -0.65, "rev-vdW-DF2": -0.55, "optB88-vdW": -0.88, "HSE06-D3(BJ)": -0.62, "ωB97M-V": -0.72}, {"member": "bare TiN(100)", "r²SCAN+rVV10": -0.43, "rev-vdW-DF2": -0.25, "optB88-vdW": -0.53}]}, {"quantity": "the energy of the fastest reaction's top on the layer with one molecule missing, from the reactants, in eV", "methods_and_checks": ["Plane-wave PAW DFT on slabs in the DFT code. Learned potentials proposed the structures, r²SCAN+rVV10 converged them, and any other method is a single point on those. Energies have no zero-point terms. Each member has the fastest of its searched reactions, by transition-state theory at 250 °C and 10 Pa, so the sort can change along the series. A product can fall back until its by-product leaves, or until a further step uses it up, which is assumed to take a second. An H atom that splits off an arriving molecule on a metal is assumed not to return. The layer is one packing in a small periodic cell, on an ideal slab, and a missing molecule repeats in every cell. A real layer has a range of gaps, and boundaries and dirt, and can spread aside to make room. A co-reactant can also change it, as by hydrolysing a silane's remaining ligands. So these numbers don't say whether a real film grows. No barrier in a layer has been checked against a measurement. Forty cases on layers were searched again, from another seed and with twice the effort. In r²SCAN+rVV10, 76 bound states moved by 0.06 eV on average (5% of the binding), and three were lower by 0.2 to 0.9 eV. 126 reactions' tops moved by 0.15 eV (13% of their mean distance from the gas's level): 12 were lower by 0.2 to 1.3 eV, and 14 higher by 0.2 to 1.0. So the fastest rate at 250 °C moved over a hundredfold on 17 of 75 faces. Both searches share their potentials and their rules for sites, and can miss the same path. These are calculated steps on ideal slabs, and no forecast of whether or where a film grows, even where the methods agree. A rule that we built on such steps called 22 of 50 published cases of selective deposition rightly (44%), where always saying “no selectivity” gets 25."], "members": [{"member": "amorphous Al₂O₃ with 7.2 OH per nm²", "note": "[C₅H₇O₂]* + Mo(CO)₆ → [C₅H₇O₂]Mo(CO)₅* + CO, where the inhibitor's group is in square brackets. Somewhere on its path other bonds changed too, or an inhibitor was pushed up.", "r²SCAN+rVV10": 0.79, "rev-vdW-DF2": 0.87, "optB88-vdW": 0.62, "HSE06-D3(BJ)": 0.76, "ωB97M-V": 0.76}, {"member": "amorphous Si₃N₄ with 4.3 NH₂ and 4.3 NH per nm²", "note": "[C₅H₇O₂]* + Mo(CO)₆ → [C₅H₇O₂]Mo(CO)₅* + CO, where the inhibitor's group is in square brackets.", "r²SCAN+rVV10": 0.59, "rev-vdW-DF2": 0.69, "optB88-vdW": 0.35, "HSE06-D3(BJ)": 0.74, "ωB97M-V": 0.64}, {"member": "bare TiN(100)", "note": "Mo(CO)₆ → Mo(CO)₅* + CO*.", "r²SCAN+rVV10": -0.21, "rev-vdW-DF2": 0.44, "optB88-vdW": 0.02}]}]}